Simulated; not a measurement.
{"formula": "La3Ni2P2N3", "space_group": "I4/mmm", "property": "Bader charges", "method": {"name": "r²SCAN, with Bader's analysis of the density", "program": "our DFT code", "known_error": "In our tests on over 100 crystals, our DFT code's and VASP's mean charges of an element differed by 0.01 e in the median, and by about 0.3 e at most, in perchlorates, where our DFT code's match a calculation with all the electrons."}, "notes": ["Sites are numbered by element in the order of the structure's list, and are given only where an element's atoms differ by 0.05 e or more.", "A Bader charge is not an oxidation state: in a salt it's usually smaller, and in an alloy it also counts how the atoms share the space.", "Our own script averages the atoms' charges, and gives any maximum of the density on a bond between two like atoms of a non-metal or metalloid to those atoms.", "Electrons between the atoms, as in an electride, count as an atom's unless the density has a maximum there."], "values": {"mean_charges_e": {"La": 1.75, "Ni": 0.0, "P": 0.24, "N": -1.91}, "charges_of_unlike_sites_e": {"La1": 1.81, "La2": 1.72, "N1": -1.82, "N2": -1.95}, "mean_basin_volumes_Å3": {"La": 19.7, "Ni": 11.6, "P": 13.0, "N": 15.5}}, "structure": {"cell": {"a": 3.803, "c": 21.396}, "sites": [["La", "2a", 0, 0, 0], ["La", "4e", 0, 0, 0.3766], ["Ni", "4d", 0, 0.5, 0.25], ["P", "4e", 0, 0, 0.1951], ["N", "2b", 0, 0, 0.5], ["N", "4e", 0, 0, 0.1152]], "relaxed_in": "r²SCAN", "starting_structure": "a guess, made by putting other elements into another crystal's structure, and relaxing or resizing it with learned potentials"}, "ground_state": {"method": "r²SCAN", "program": "our DFT code", "energy_above_hull_meV_per_atom": 0, "magnetic_order": "none"}, "run_times": {"this_property": ["Our DFT code, r²SCAN single point with Bader charges (10 atoms, 675 k-points): 27 s on 4 vCPUs (AMD EPYC)."]}}